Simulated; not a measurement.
{"series": "Paramagnetic pairs with Ga on a site of Si in silicon, at the charge +1", "what_changes": "its partner (a small v is a vacancy)", "about": "These values are gathered from the members' own records, and the series may have further members that aren't given here. A pair of members is compared in the methods that have both. The methods disagree on it if two put it in opposite orders, each by more than any stated margin, and it's otherwise too close to tell if one is within that margin. Signs are counted likewise. A percentage is null where the mean size is within the margin. Agreement between methods doesn't show that they're right.", "quantities": [{"quantity": "the principal hyperfine coupling of ²⁹Si, for the shell and along the axis where it's largest in HSE06, in MHz", "methods_and_checks": ["These are calculated by DFT in VASP, in HSE06, a dielectric-dependent PBE0, r²SCAN and PBEsol, all at HSE06's static structure, with no spin–orbit coupling. Even in the hybrids, a small isotropic part can be off by tens of per cent or more for that reason, as each record's tests on radicals show. Each cell has one k-point. For the same spin density a coupling goes as 1/S. Against measured couplings, HSE06's median error in size was 7% for nuclei other than transition-metal guests' own, which passed our check, and 39% for those, which missed it: d³ and d⁵ ions were too small, and the d⁷ and d⁸ ions of Co, Ni and Cu too large."], "members": [{"member": "Au_Si, S = 1/2", "note": "its own record has a further note. In like centres the energy changes little in HSE06 as the spin is shared otherwise among their atoms, so this one may share it otherwise, or show an average.", "HSE06": -125.0, "DD-PBE0": -104.0, "r²SCAN": -122.0, "PBEsol": -88.2}, {"member": "Cr_i, S = 2", "HSE06": 12.8, "DD-PBE0": 10.4, "r²SCAN": 11.4, "PBEsol": 8.63}, {"member": "Fe_i, S = 2", "note": "In PBEsol this coupling differs between the one k-point and a mesh by 15% of the larger.", "HSE06": -15.7, "DD-PBE0": -14.6, "r²SCAN": -16.5, "PBEsol": -11.8}, {"member": "Mn_i, S = 5/2", "HSE06": -8.62, "DD-PBE0": -9.04, "r²SCAN": -10.1, "PBEsol": -8.58}], "agreement": {"margin": 1.0, "all methods": {"on_each_member's_sign": {"agree": 4, "disagree": 0}, "on_each_pair's_order": {"agree": 6, "disagree": 0}}, "DD-PBE0 against HSE06": {"on_each_member's_sign": {"agree": 4, "disagree": 0}, "on_each_pair's_order": {"agree": 6, "disagree": 0}, "mean_difference": 4.82, "mean_absolute_difference_as_percent_of_the_mean_size": 15.4, "mean_absolute_difference_in_changes_between_members_as_percent_of_their_mean_size": 17.1}, "r²SCAN against HSE06": {"on_each_member's_sign": {"agree": 4, "disagree": 0}, "on_each_pair's_order": {"agree": 6, "disagree": 0}, "mean_difference": -0.17, "mean_absolute_difference_as_percent_of_the_mean_size": 4.1, "mean_absolute_difference_in_changes_between_members_as_percent_of_their_mean_size": 3.3}, "PBEsol against HSE06": {"on_each_member's_sign": {"agree": 4, "disagree": 0}, "on_each_pair's_order": {"agree": 6, "disagree": 0}, "mean_difference": 9.14, "mean_absolute_difference_as_percent_of_the_mean_size": 27.7, "mean_absolute_difference_in_changes_between_members_as_percent_of_their_mean_size": 30.1}}}]}